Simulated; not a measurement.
{"title": "Diffusion of Zn through ε-TaN, as an interstitial", "series": ["Guests in ε-TaN, between the sites", "Zn in conducting nitrides, between the sites"], "method": "Plane-wave PAW DFT in our DFT code, in a neutral periodic cell of the ideal crystal, of fixed size, at 0 K, with no zero-point energy or spin–orbit coupling. The learned potential PET-OMat-S 1.0 proposed starting structures, and gives none of the values. r²SCAN relaxed them with quicker settings: a 2×2×2 k-mesh, a smearing of 0.2 eV, coarser grids, larger cores for a host's late metals, and plane waves that fade out around 390 eV. r²SCAN's energies are single points at those structures, on a 5×4×4 mesh (interpolated from a coarser one) with that cutoff at 510 eV and a search for lower electronic and magnetic states, and are extrapolated from a smearing of 0.1 eV to none. PBEsol, RPBE and optB86b-vdW gave single points on the coarse mesh, with spin only where r²SCAN has moments and with those structures stretched to each one's own lattice, and take r²SCAN's correction for the mesh. Tantalum has 13 valence electrons.", "search": "The potential found 12 forms and tried 67 paths between them. r²SCAN then made 23 relaxations, screened the saddles that could matter by single points, and made 15 climbing-image elastic bands, from bent starts. No saddle's vibrations were calculated. The search lets the guest push out a host atom that stays near, but adds no other defect to the ideal crystal. This is diffusion through the perfect lattice, while in a real film grain boundaries are often much faster.", "definitions": "The migration barrier is the highest saddle of the lowest path found on which the guest can travel without end, over the defect's lowest form. The highest saddle over the guest's own element is the solution energy plus the barrier. The guest comes from hexagonal close-packed Zn. A relaxation volume is by how much the defect would swell the crystal at a fixed shape (which the bulk modulus also assumes), and directions are on the conventional cell's three axes.", "known_errors": "Interstitials' barriers in compounds haven't been checked against measurements. In tests, a final mesh 1.6 times as dense moved 9 barriers by 0.01 eV on average (0.4% of their size, and 0.03 eV at most), and 21 vacancies' formation energies by 0.03 eV on average (1.4% of their size, and 0.13 eV at most). Cells of twice the size moved 14 barriers by 0.09 eV on average (3.0% of their size, and 0.39 eV at most), and 12 vacancies' formation energies by 0.07 eV on average (2.3% of their size, and 0.29 eV at most). VASP in our DFT code's place moved 7 barriers by 0.01 eV on average (0.3% of their size, and 0.02 eV at most), and 4 vacancies' formation energies by 0.01 eV on average (0.3% of their size, and 0.02 eV at most). The search can miss a lower path or form. Of 53 routes that a test searched again, twice as hard and with other potentials, 4 ended with a saddle or a resting form over 0.1 eV lower, and 2 with one that much higher, by up to 23% of the barrier. ", "host": {"name": "ε-TaN", "structure": "the hexagonal ε phase", "space_group": "P-62m (189)", "r²SCAN lattice constants, Å": [5.201, 5.201, 2.909], "r²SCAN bulk modulus, GPa": 324, "supercell": "270 sites, at least 14.55 Å from their images", "formation energy, eV per atom": {"r²SCAN": -1.35, "PBEsol": -1.34, "RPBE": -0.98, "optB86b-vdW": -1.34}, "r²SCAN mean Bader charges, e": {"Ta": 1.72, "N": -1.72}, "r²SCAN chemical potentials, in eV from the pure elements'": {"Ta-rich": {"Ta": 0.0, "N": -2.7}, "N-rich": {"Ta": -2.7, "N": 0.0}}}, "values": {"migration barrier, eV": {"r²SCAN": 2.73, "PBEsol": 2.52, "RPBE": 2.57, "optB86b-vdW": 2.59}, "solution energy, eV": {"r²SCAN": 7.89, "PBEsol": 7.68, "RPBE": 7.58, "optB86b-vdW": 7.6}, "highest saddle over the guest's own element, eV": {"r²SCAN": 10.63, "PBEsol": 10.2, "RPBE": 10.16, "optB86b-vdW": 10.19}, "directions": "That barrier is for travel along [0 0 1] or any equivalent.", "migration barrier in all three dimensions, eV": {"r²SCAN": 2.92, "PBEsol": 2.96, "RPBE": 2.73, "optB86b-vdW": 2.86}, "with the guest never resting on a host atom's site": {"lowest such form over the lowest of all, eV": {"r²SCAN": 1.3, "PBEsol": 1.29, "RPBE": 1.24, "optB86b-vdW": 1.27}, "migration barrier from that form, eV": {"r²SCAN": 1.43, "PBEsol": 1.24, "RPBE": 1.33, "optB86b-vdW": 1.33}}, "agreement": "r²SCAN, PBEsol, RPBE and optB86b-vdW put the migration barrier from 2.52 to 2.73 eV, a spread of 8% of r²SCAN's value."}, "rates": {"about": "Each is log₁₀ of a rate in s⁻¹, as ν exp(−E/kT) with that functional's energy. ν is 3.4 THz, the frequency in a sine-shaped well of the limiting hop's r²SCAN height, length and mass. That leaves out the entropy and the number of equivalent hops, which can add two or more decades, and an error of 0.1 eV is 0.75 decades at 400 °C.", "one interstitial's passages over the highest saddle": {"100 °C": {"r²SCAN": -24.4, "PBEsol": -21.5, "RPBE": -22.2, "optB86b-vdW": -22.5}, "400 °C": {"r²SCAN": -7.9, "PBEsol": -6.4, "RPBE": -6.7, "optB86b-vdW": -6.9}, "800 °C": {"r²SCAN": -0.3, "PBEsol": 0.7, "RPBE": 0.4, "optB86b-vdW": 0.3}}}, "the lowest form, in r²SCAN": {"form": "The guest is on a site of N, 0.15 Å from its centre. An atom of N lies off the sites, 1.96 Å from the guest.", "guest's nearest atoms' distances, Å": {"N": [1.96], "Ta": [2.32, 2.35, 2.36, 2.39, 2.39]}, "guest's Bader charge, e": -0.6, "guest's Bader volume, Å³": 12.7, "guest's moment, μB": 0.0, "relaxation volume, Å³": 17.4, "atoms around the guest (x y z from it, Å)": "N -0.25 -1.51 1.22; Ta 1.20 -1.97 -0.17; Ta -1.85 -0.13 1.45; Ta 1.08 1.43 -1.54; Ta 1.11 1.52 1.47; Ta -1.79 -0.15 -1.58; N -2.31 -1.65 -0.12; N 2.64 1.15 -0.06; N -0.01 0.24 2.92; N 0.47 2.91 -0.06; N -2.74 1.10 -0.06; N -0.05 0.15 -3.00; Ta -1.59 2.80 -0.06; Ta 1.00 -1.58 2.84"}, "the highest saddle, in r²SCAN": {"on a hop in which": "the guest moves 1.94 Å and an atom of Ta moves 1.06 Å", "guest's nearest atoms' distances, Å": {"N": [1.86, 1.98, 2.18], "Ta": [2.22]}, "guest's Bader charge, e": 0.18, "guest's Bader volume, Å³": 10.9, "guest's moment, μB": 0.0, "relaxation volume, Å³": 17.1, "atoms around the guest (x y z from it, Å)": "N -1.63 0.90 0.00; N 1.17 1.60 0.00; N 1.78 -1.26 0.00; Ta -0.24 -2.20 0.00; Ta -0.48 1.97 1.50; Ta -0.48 1.97 -1.50; Ta 2.22 0.31 -1.48; Ta 2.22 0.31 1.48; Ta -0.44 -1.24 -2.85; Ta -0.44 -1.24 2.85; N -1.45 0.56 -2.88; N -1.45 0.56 2.88; Ta -3.06 0.30 -1.45; Ta -3.06 0.30 1.45; N 1.15 1.55 -2.91; N 1.15 1.55 2.91"}, "path": {"about": "Energies here are r²SCAN's with the quicker settings, over form A, which is the lowest with the final ones. These hops can be repeated without end, and each round advances the guest by 2.91 Å along [0 0 1] on average.", "forms": {"A": {"energy, eV": 0.0, "form": "The guest is on a site of N, 0.15 Å from its centre. An atom of N lies off the sites, 1.96 Å from the guest."}, "B": {"energy, eV": 1.57, "form": "The guest lies off the sites, 1.76 Å from the nearest."}, "C": {"energy, eV": 1.66, "form": "The guest lies off the sites, 1.28 Å from the nearest. Empty or shared site: Ta (1.3 Å from the guest). An atom of Ta (2.3 Å from the guest) lies off the sites, 2.03 Å from an atom of N."}}, "hops": [{"from": "B", "to": "C", "in which": "the guest moves 0.85 Å and an atom of Ta moves 0.74 Å", "top, eV": 1.92}, {"from": "C", "to": "C", "in which": "the guest moves 1.94 Å and an atom of Ta moves 1.06 Å", "top, eV": 2.75}, {"from": "C", "to": "B", "in which": "the guest moves 0.85 Å and an atom of Ta moves 0.74 Å", "top, eV": 1.92}]}, "run_times": ["r²SCAN relaxation of the perfect supercell, in our DFT code (270 atoms): 568 s on 16 vCPUs (AMD EPYC).", "r²SCAN single points at the full cutoff, on the fine mesh with a search for lower electronic states, and on the coarse mesh, in our DFT code (270 atoms): 63 s on one H200.", "single points in PBEsol, RPBE, optB86b-vdW, in our DFT code (270 atoms): 1,193 s on 8 vCPUs (AMD EPYC).", "relaxations of a reference crystal or molecule in each functional, in our DFT code, 8 runs (1 to 6 atoms): 5 to 84 s each on 8 vCPUs (AMD EPYC, Intel Xeon).", "a search for forms and paths with the learned potential PET-OMat-S 1.0, which only proposes structures (271 atoms): 2,181 s on 8 vCPUs (Intel Xeon).", "a stretch of the search for the lowest path, which is many r²SCAN relaxations and elastic bands, in our DFT code, 5 runs (271 atoms): 2,759 to 5,759 s each on 16 vCPUs (AMD EPYC, Intel Xeon).", "a stretch of the search for the lowest path, which is many r²SCAN relaxations and elastic bands, in our DFT code (271 atoms): 1,574 s on one H100.", "r²SCAN single points at the full cutoff, on the fine mesh with a search for lower electronic states, and on the coarse mesh, in our DFT code, 4 runs (271 atoms): 78 to 87 s each on one H100.", "single points in PBEsol, RPBE, optB86b-vdW, in our DFT code (271 atoms): 73 s on one H100."]}